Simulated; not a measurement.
{"series": "The (001) films of ZrSi2 (C49)", "what_changes": "the thickness", "about": "These values are gathered from the members' own records, and the series may have further members that aren't given here. A pair of members is compared in the methods that have both. The methods disagree on it if two put it in opposite orders, each by more than any stated margin, and it's otherwise too close to tell if one is within that margin. Signs are counted likewise. A percentage is null where the mean size is within the margin. Agreement between methods doesn't show that they're right.", "quantities": [{"quantity": "the ballistic conductance per area along [100], in 1/(fΩ m²)", "methods_and_checks": ["Plane-wave DFT in VASP, for perfect, free-standing cuts through the crystal, relaxed in r²SCAN in their shortest repeat, and scaled to each other method's lattice. PBEsol+SOC has spin–orbit coupling. Sizes are nominal. The ballistic conductance counts the open channels at 300 K, and isn't a resistivity. It hasn't been checked against measurements."], "members": [{"member": "0.55 nm, of Zr3Si6", "r²SCAN": 0.726, "PBEsol": 0.742, "RPBE": 0.717, "PBEsol+SOC": 0.741}, {"member": "0.73 nm, of Zr4Si8", "r²SCAN": 0.374, "PBEsol": 0.405, "RPBE": 0.382, "PBEsol+SOC": 0.404}, {"member": "1.10 nm, of Zr6Si12", "r²SCAN": 0.334, "PBEsol": 0.343, "RPBE": 0.338, "PBEsol+SOC": 0.339}, {"member": "1.83 nm, of Zr10Si20", "r²SCAN": 0.247, "PBEsol": 0.254, "RPBE": 0.234, "PBEsol+SOC": 0.251}], "agreement": {"margin": 0.01, "all methods": {"on_each_member's_sign": {"agree": 4, "disagree": 0}, "on_each_pair's_order": {"agree": 6, "disagree": 0}}, "PBEsol against r²SCAN": {"on_each_member's_sign": {"agree": 4, "disagree": 0}, "on_each_pair's_order": {"agree": 6, "disagree": 0}, "mean_difference": 0.0158, "mean_absolute_difference_as_percent_of_the_mean_size": 3.7, "mean_absolute_difference_in_changes_between_members_as_percent_of_their_mean_size": 5.3}, "RPBE against r²SCAN": {"on_each_member's_sign": {"agree": 4, "disagree": 0}, "on_each_pair's_order": {"agree": 6, "disagree": 0}, "mean_difference": -0.0025, "mean_absolute_difference_as_percent_of_the_mean_size": 2.0, "mean_absolute_difference_in_changes_between_members_as_percent_of_their_mean_size": 5.1}, "PBEsol+SOC against r²SCAN": {"on_each_member's_sign": {"agree": 4, "disagree": 0}, "on_each_pair's_order": {"agree": 6, "disagree": 0}, "mean_difference": 0.0135, "mean_absolute_difference_as_percent_of_the_mean_size": 3.2, "mean_absolute_difference_in_changes_between_members_as_percent_of_their_mean_size": 6.0}}}, {"quantity": "the ballistic conductance per area along [1-10], in 1/(fΩ m²)", "methods_and_checks": ["Plane-wave DFT in VASP, for perfect, free-standing cuts through the crystal, relaxed in r²SCAN in their shortest repeat, and scaled to each other method's lattice. PBEsol+SOC has spin–orbit coupling. Sizes are nominal. The ballistic conductance counts the open channels at 300 K, and isn't a resistivity. It hasn't been checked against measurements."], "members": [{"member": "0.55 nm, of Zr3Si6", "r²SCAN": 0.503, "PBEsol": 0.513, "RPBE": 0.493, "PBEsol+SOC": 0.507}, {"member": "0.73 nm, of Zr4Si8", "r²SCAN": 0.473, "PBEsol": 0.482, "RPBE": 0.469, "PBEsol+SOC": 0.481}, {"member": "1.10 nm, of Zr6Si12", "r²SCAN": 0.271, "PBEsol": 0.275, "RPBE": 0.273, "PBEsol+SOC": 0.272}, {"member": "1.83 nm, of Zr10Si20", "r²SCAN": 0.18, "PBEsol": 0.184, "RPBE": 0.189, "PBEsol+SOC": 0.182}], "agreement": {"margin": 0.007, "all methods": {"on_each_member's_sign": {"agree": 4, "disagree": 0}, "on_each_pair's_order": {"agree": 6, "disagree": 0}}, "PBEsol against r²SCAN": {"on_each_member's_sign": {"agree": 4, "disagree": 0}, "on_each_pair's_order": {"agree": 6, "disagree": 0}, "mean_difference": 0.00675, "mean_absolute_difference_as_percent_of_the_mean_size": 1.9, "mean_absolute_difference_in_changes_between_members_as_percent_of_their_mean_size": 2.0}, "RPBE against r²SCAN": {"on_each_member's_sign": {"agree": 4, "disagree": 0}, "on_each_pair's_order": {"agree": 6, "disagree": 0}, "mean_difference": -0.00075, "mean_absolute_difference_as_percent_of_the_mean_size": 1.8, "mean_absolute_difference_in_changes_between_members_as_percent_of_their_mean_size": 5.4}, "PBEsol+SOC against r²SCAN": {"on_each_member's_sign": {"agree": 4, "disagree": 0}, "on_each_pair's_order": {"agree": 6, "disagree": 0}, "mean_difference": 0.00375, "mean_absolute_difference_as_percent_of_the_mean_size": 1.1, "mean_absolute_difference_in_changes_between_members_as_percent_of_their_mean_size": 2.0}}}, {"quantity": "the excess energy over the bulk and any surplus element, for the nominal surface, as a mean of both faces, in J/m²", "methods_and_checks": ["Plane-wave DFT in VASP, for perfect, free-standing cuts through the crystal, relaxed in r²SCAN in their shortest repeat, and scaled to each other method's lattice. PBEsol+SOC has spin–orbit coupling. Sizes are nominal. The ballistic conductance counts the open channels at 300 K, and isn't a resistivity. It hasn't been checked against measurements."], "members": [{"member": "0.55 nm, of Zr3Si6", "r²SCAN": 1.7, "PBEsol": 1.85, "RPBE": 1.47}, {"member": "0.73 nm, of Zr4Si8", "r²SCAN": 1.57, "PBEsol": 1.75, "RPBE": 1.36}, {"member": "1.10 nm, of Zr6Si12", "r²SCAN": 1.54, "PBEsol": 1.71, "RPBE": 1.33}, {"member": "1.83 nm, of Zr10Si20", "r²SCAN": 1.52, "PBEsol": 1.69, "RPBE": 1.3}], "agreement": {"margin": 0.03, "all methods": {"on_each_member's_sign": {"agree": 4, "disagree": 0}, "on_each_pair's_order": {"agree": 4, "disagree": 0, "too_close_to_tell": 2}}, "PBEsol against r²SCAN": {"on_each_member's_sign": {"agree": 4, "disagree": 0}, "on_each_pair's_order": {"agree": 4, "disagree": 0, "too_close_to_tell": 2}, "mean_difference": 0.167, "mean_absolute_difference_as_percent_of_the_mean_size": 10.6, "mean_absolute_difference_in_changes_between_members_as_percent_of_their_mean_size": 15.8}, "RPBE against r²SCAN": {"on_each_member's_sign": {"agree": 4, "disagree": 0}, "on_each_pair's_order": {"agree": 4, "disagree": 0, "too_close_to_tell": 2}, "mean_difference": -0.217, "mean_absolute_difference_as_percent_of_the_mean_size": 13.7, "mean_absolute_difference_in_changes_between_members_as_percent_of_their_mean_size": 12.3}}}]}